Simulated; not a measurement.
{"formula": "Ra2CeS4", "space_group": "Pbam", "property": "relaxed structure and formation energy", "method": {"name": "r²SCAN+rVV10", "program": "dft", "known_error": "On compounds with a large volume per atom in our tests, it missed measured formation enthalpies by 0.06 eV per atom and volumes by 1.7% on average."}, "notes": ["A learned potential took the relaxation's first steps, and DFT finished it. No distortion of lower symmetry was looked for, except any that an order of spins or orbitals brings, so the crystal may be unstable against one.", "The values with spin–orbit coupling rest on a further run, with no atom moved. All the others leave it out.", "The hull is built from a list of measured and predicted phases of these elements, in the same method. Most of those were relaxed by a learned potential and then loosely by DFT, which in a few left the potential's cell as it was.", "A label such as S1 counts that element's sites, in the structure's order.", "The formation energy is relative to bcc Ra, fcc Ce and orthorhombic S₈.", "Our list of phases has no other structure of this formula, so none was compared.", "Nearly all the compounds of Ra from which the hull is built are copies of like elements' compounds, so a missing competing phase is likelier than usual.", "r²SCAN leaves the 4f electron of trivalent Ce at the Fermi level, which can make an insulator a metal. A partly filled 4f shell has several states in r²SCAN, and a calculation can end in one that is up to 0.1 eV per atom above the lowest.", "Radium has no stable isotope, so this crystal is radioactive.", "The gap in r²SCAN+rVV10 is typically 20 to 30% too narrow, by our tests.", "With spin–orbit coupling a gap in r²SCAN+rVV10 is usually too narrow, so it needn't be nearer the real one than the gap without."], "caution": "Some of these results are doubtful; see the notes after them.", "values": {"formation_energy_eV_per_atom": -2.214, "energy_above_hull_meV_per_atom": 15, "cohesive_energy_eV_per_atom": 5.07, "band_gap_eV": 1.41, "gap_is_direct": true, "least_direct_gap_eV": 1.41, "density_g_per_cm3": 5.47, "volume_Å3_per_atom": 31.27, "magnetic_order": "none", "formation_energy_with_spin_orbit_eV_per_atom": -2.216, "band_gap_with_spin_orbit_eV": 1.28, "least_direct_gap_with_spin_orbit_eV": 1.32, "dimensions_of_bonding": 3, "is_polar": false, "nearest_neighbours_Å": {"Ce–S": 2.66, "Ra–S": 3.18}, "neighbours": {"Ra": "7 S at 3.18 to 3.54 Å", "Ce": "6 S (2 at 2.66 and 4 at 2.83 Å) [CeS₆ octahedron, angles 78 to 102°]", "S1": "2 Ce at 2.83 Å (102° apart) and 3 Ra (1 at 3.32, 1 at 3.37 and 1 at 3.54 Å)", "S2": "1 Ce at 2.66 Å and 4 Ra (2 at 3.18 and 2 at 3.19 Å)"}, "lowest_mixture_of_other_formulas": [{"formula": "RaCeS3", "space_group": "Pnma", "share_of_atoms": 0.714, "formation_energy_eV_per_atom": -2.204, "structure_is_by_analogy": true}, {"formula": "RaS", "space_group": "Fm-3m", "share_of_atoms": 0.286, "formation_energy_eV_per_atom": -2.289, "structure_is_by_analogy": true}], "energy_above_that_mixture_meV_per_atom": 15}, "structure": {"cell": {"a": 7.912, "b": 12.584, "c": 4.397}, "sites": [["Ra", "4g", 0.0768, 0.3206, 0], ["Ce", "2b", 0, 0, 0.5], ["S", "4g", 0.2092, 0.0519, 0], ["S", "4h", 0.1336, 0.8062, 0.5]], "relaxed_in": "r²SCAN+rVV10", "before_relaxation": {"source": "a guess, made by putting other elements into another crystal's structure, with its cell estimated from like compounds, by learned potentials and a fit to DFT's volumes", "space_group": "Pbam", "cell": {"a": 7.961, "b": 12.602, "c": 4.437}, "sites": [["Ra", "4g", 0.0817, 0.3177, 0], ["Ce", "2b", 0, 0, 0.5], ["S", "4g", 0.2167, 0.0504, 0], ["S", "4h", 0.1319, 0.8028, 0.5]]}}, "notes_on_the_results": {"notes": ["Through its 7 S, Ra shares faces with 2 Ra, edges with 3 Ra and 4 Ce, and corners with 6 Ra and 2 Ce. Through its 6 S, Ce shares edges with 8 Ra and 2 Ce, and corners with 4 Ra.", "The relaxed crystal is itself among the listed phases, one built by analogy with a form of Ba₂CeS₄.", "No moments survive from a start with parallel spins.", "The band gap is direct, at Γ. The conduction bands are as low at the zone-boundary point k = (0.5, 0.5, 0.5), to within 0.01 eV. Here k is in the reciprocal axes of the conventional cell.", "Its Ce comes out tetravalent, with no moment, which is doubtful in a compound without N, O, F or Cl: in our tests Ce was trivalent in all 30 such compounds that had a gap and a measured structure, though most of their formulas ask for that. So the real crystal, if it exists, may have moments on Ce, and then a narrower gap or none, whatever the method's usual error."]}, "run_times": {"relaxation_and_ground_state": ["The learned potential PET-MAD, first guess at the structure, which DFT may not use (14 atoms): 18 s on 4 vCPUs (AMD EPYC).", "r²SCAN+rVV10 single point, 2 runs (14 atoms): 72 s (16 k-points) and 5.3 min (30 k-points, spin-polarised) on 4 vCPUs (Intel Xeon).", "r²SCAN+rVV10 single point (14 atoms, 135 k-points): 23 s on 16 vCPUs (AMD EPYC).", "r²SCAN+rVV10 relaxation (14 atoms, 30 k-points, 7 steps): 1.7 min on 16 vCPUs (Intel Xeon).", "r²SCAN+rVV10 single point with band energies, 2 runs (14 atoms, 30 k-points): 23 s (bands at 25 k-points) and 25 s (bands at 49 k-points) on 16 vCPUs (Intel Xeon).", "r²SCAN+rVV10+SOC single point with band energies, 2 runs (14 atoms, 16 k-points): 65 s (bands at 11 k-points) and 12 min (with a search for the band edges over many further k-points) on 16 vCPUs.", "Together these used 4.8 vCPU-hours."]}}